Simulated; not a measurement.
{"series": "Pairs of F on a site of O with a defect on a site of Zr in polar Hf0.5Zr0.5O2 with its cations ordered, at the charge 0", "what_changes": "the partner", "about": "These values are gathered from the members' own records, and the series may have further members that aren't given here. A pair of members is compared in the methods that have both. The methods disagree on it if two put it in opposite orders, each by more than any stated margin, and it's otherwise too close to tell if one is within that margin. Signs are counted likewise. A percentage is null where the mean size is within the margin. Agreement between methods doesn't show that they're right.", "quantities": [{"quantity": "the relaxation volume, in Å³", "methods_and_checks": ["Plane-wave PAW DFT, from supercells' stresses, with each method on its own lattice. Against measurements, and as a share of their mean size, HSE06 missed the volumes of 12 dopants in Si, Ge, GaAs and diamond by 20% on average, the pressure shifts of 16 levels in Si, Ge, GaAs and InP by 19%, and the traceless dipoles of 6 defects in Si and diamond by 26%, with every clear sign right. Most of those levels' shifts are largely the band's own. No other host was checked, and so no oxide or nitride."], "members": [{"member": "Al on a site of Zr", "HSE06": -1.7, "DD-r²SCAN": -2.3, "r²SCAN": -2.2}, {"member": "La on a site of Zr", "HSE06": 13.5, "DD-r²SCAN": 13.1, "r²SCAN": 13.2}, {"member": "Y on a site of Zr", "HSE06": 6.3, "DD-r²SCAN": 6.1, "r²SCAN": 6.1}], "agreement": {"margin": 0.7, "all methods": {"on_each_member's_sign": {"agree": 3, "disagree": 0}, "on_each_pair's_order": {"agree": 3, "disagree": 0}}, "DD-r²SCAN against HSE06": {"on_each_member's_sign": {"agree": 3, "disagree": 0}, "on_each_pair's_order": {"agree": 3, "disagree": 0}, "mean_difference": -0.4, "mean_absolute_difference_as_percent_of_the_mean_size": 5.6, "mean_absolute_difference_in_changes_between_members_as_percent_of_their_mean_size": 2.6}, "r²SCAN against HSE06": {"on_each_member's_sign": {"agree": 3, "disagree": 0}, "on_each_pair's_order": {"agree": 3, "disagree": 0}, "mean_difference": -0.333, "mean_absolute_difference_as_percent_of_the_mean_size": 4.7, "mean_absolute_difference_in_changes_between_members_as_percent_of_their_mean_size": 2.0}}}]}